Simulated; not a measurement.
{"formula": "LaPd4Au", "space_group": "Cmmm", "property": "Bader charges", "method": {"name": "r²SCAN, with Bader's analysis of the density", "program": "our DFT code", "known_error": "In our tests on over 100 crystals, our DFT code's and VASP's mean charges of an element differed by 0.01 e in the median, and by about 0.3 e at most, in perchlorates, where our DFT code's match a calculation with all the electrons."}, "notes": ["Sites are numbered by element in the order of the structure's list, and are given only where an element's atoms differ by 0.05 e or more.", "A Bader charge is not an oxidation state: in a salt it's usually smaller, and in an alloy it also counts how the atoms share the space.", "Our own script averages the atoms' charges, and gives any maximum of the density on a bond between two like atoms of a non-metal or metalloid to those atoms.", "Electrons between the atoms, as in an electride, count as an atom's unless the density has a maximum there.", "The values leave out spin–orbit coupling."], "structure": {"cell": {"a": 5.357, "b": 9.382, "c": 4.519}, "sites": [["La", "2a", 0, 0, 0], ["Pd", "4f", 0.25, 0.25, 0.5], ["Pd", "4i", 0, 0.3272, 0], ["Au", "2c", 0.5, 0, 0.5]], "relaxed_in": "r²SCAN", "starting_structure": "a guess, made by putting other elements into another crystal's structure, and relaxing or resizing it with learned potentials"}, "values": {"mean_charges_e": {"La": 1.74, "Pd": -0.32, "Au": -0.48}, "charges_of_unlike_sites_e": {"Pd1": -0.29, "Pd2": -0.34}, "mean_basin_volumes_Å3": {"La": 21.3, "Pd": 17.8, "Au": 20.9}}, "ground_state": {"method": "r²SCAN", "program": "our DFT code", "energy_above_hull_meV_per_atom": 0, "magnetic_order": "none"}, "notes_on_the_results": {"notes": ["The remaining notes are on the crystal's structure and ground state.", "An estimate puts this formula's other structure higher. It rests on a stored DFT result in our DFT code's r²SCAN+rVV10, shifted by a fit to the scale of our DFT code's r²SCAN. Only the shift depends on a structure that a learned potential relaxed."]}, "run_times": {"this_property": ["Our DFT code, r²SCAN single point with Bader charges (6 atoms, 768 k-points): 25 s on 4 vCPUs (AMD EPYC)."]}}